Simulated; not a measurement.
{"series": "Local modes of B_Si–Mg_Si in α-quartz SiO₂, by charge", "what_changes": "the charge", "about": "These values are gathered from the members' own records, and the series may have further members that aren't given here. A pair of members is compared in the methods that have both. The methods disagree on it if two put it in opposite orders, each by more than any stated margin, and it's otherwise too close to tell if one is within that margin. Signs are counted likewise. A percentage is null where the mean size is within the margin. Agreement between methods doesn't show that they're right.", "quantities": [{"quantity": "the harmonic wavenumber of the highest local vibrational mode of the defect's light atoms and their neighbours, in cm⁻¹", "methods_and_checks": ["Plane-wave PAW DFT in VASP, by finite displacements, in cells of 64 to 224 sites. Each method relaxes the defect itself, on one fixed lattice. A mode counts as local only outside the host's phonon bands, so a defect with none may still vibrate faster than one whose mode lies in a gap between them. Another method's value is for the mode that is highest in r²SCAN, though it may not be that method's own highest. It's r²SCAN's value times their ratio, which may be from a smaller cell or fewer k-points. A small v is a vacancy. For modes of heavier atoms, r²SCAN passed a check against 45 measured lines in semiconductors, with none in an oxide. It found no mode for one. Its harmonic values of the rest were 2.0% off on average and 9% at worst, and its changes between defects in one host were 8% off, with the right sign in 269 of the 270 that were over 3%. HSE06 was about 2% off, and PBEsol and RPBE 3 to 4% too low."], "members": [{"member": "-1", "note": "In r²SCAN it lies 13% above the host's phonon bands. The light atom with the largest share is B (55%), which is nearest to O at 1.36 Å and O at 1.36 Å.", "r²SCAN": 1381.0, "HSE06": 1407.0, "PBEsol": 1369.0, "RPBE": 1343.0}, {"member": "0", "note": "In r²SCAN it lies 13% above the host's phonon bands. The light atom with the largest share is B (56%), which is nearest to O at 1.36 Å and O at 1.36 Å.", "r²SCAN": 1383.0, "HSE06": 1409.0, "PBEsol": 1368.0, "RPBE": 1346.0}], "agreement": {"margin": 10.0, "all methods": {"on_each_member's_sign": {"agree": 2, "disagree": 0}, "on_each_pair's_order": {"agree": 0, "disagree": 0, "too_close_to_tell": 1}}, "HSE06 against r²SCAN": {"on_each_member's_sign": {"agree": 2, "disagree": 0}, "on_each_pair's_order": {"agree": 0, "disagree": 0, "too_close_to_tell": 1}, "mean_difference": 26.0, "mean_absolute_difference_as_percent_of_the_mean_size": 1.9, "mean_absolute_difference_in_changes_between_members_as_percent_of_their_mean_size": null}, "PBEsol against r²SCAN": {"on_each_member's_sign": {"agree": 2, "disagree": 0}, "on_each_pair's_order": {"agree": 0, "disagree": 0, "too_close_to_tell": 1}, "mean_difference": -13.5, "mean_absolute_difference_as_percent_of_the_mean_size": 1.0, "mean_absolute_difference_in_changes_between_members_as_percent_of_their_mean_size": null}, "RPBE against r²SCAN": {"on_each_member's_sign": {"agree": 2, "disagree": 0}, "on_each_pair's_order": {"agree": 0, "disagree": 0, "too_close_to_tell": 1}, "mean_difference": -37.5, "mean_absolute_difference_as_percent_of_the_mean_size": 2.7, "mean_absolute_difference_in_changes_between_members_as_percent_of_their_mean_size": null}}}]}